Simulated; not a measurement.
{"reaction": "AlF3 + CH3OH → Al(CH3O)F2 + HF", "what": "Protolysis in the gas: the CH3O of CH3OH takes the place of F on Al, and that leaves with its H.", "about": "One reaction of two uncharged molecules in the gas. The first is a precursor for atomic layer or chemical vapour deposition, a fragment of one or the product of its earlier exchanges, and the other a co-reactant, etchant, by-product or radical that it may meet. Such reactions run where doses overlap, and are only analogues of those on a surface. The reaction was listed by rule, so the same pair may react faster in another way, and its molecules may never have been made. Each is taken as a monomer, though some, such as BH3 and many of Al's, dimerise. Formulas show which atoms are joined, and no multiple bonds.", "method": {"program": "PySCF 2.15.1, in Gaussian basis sets with density fitting. Elements beyond Kr have scalar-relativistic core potentials, and lighter ones no relativity.", "search": "The learned potential OrbMol-v2 searched each molecule's shapes, conformers and spins. It sought the path from random guesses with the bonds half made, and by drawing the free molecules together, and followed each saddle down on both sides. Isomers of one complex are taken to interconvert freely.", "structures": "The lowest few forms of each molecule and the lowest path's saddles were relaxed in ωB97X-D3(BJ), in def2-TZVP with def2-SVP on C and H. So were that path's intermediates, and the reactants' complex and the deepest one where the potential binds them by over 34 kJ/mol, in one whole spin. That functional also gave the harmonic vibrations (by finite differences), the dipoles, the Mayer bond orders and the Hirshfeld charges, whose free atoms are spherical, spin-restricted Hartree–Fock ones.", "energies": "Single points on those structures in def2-TZVPD, with no counterpoise correction. ωB97M-V is the main method, and each molecule has the spin that is lowest in it. Open shells are unrestricted, and so is a singlet saddle, pair's complex or molecule with a partly filled d shell, where ωB97X-D3(BJ) finds that lower. Those states were tested for stability only in that functional, from which the others start. The d⁰ molecules of Cr, Ru and Os were tested too, unless a doubt says otherwise, but are taken as open shells only where all four functionals prefer that by 8 kJ/mol or more, since exact exchange favours it. Other singlet molecules are restricted and untested. r²SCAN has no exact exchange, and usually puts barriers too low. Spin–orbit coupling is left out, but for the levels of free O, OH and halogen atoms, which are from separate first-order PBE0 runs in our DFT code.", "CCSD(T)": "On restricted Hartree–Fock orbitals with a frozen core, in def2-TZVPP, plus MP2's change on going to def2-QZVPP. It isn't extrapolated to a complete basis. Transition metals' outer s and p shells, and the d shells of Ga to Br and In to I, are correlated in these valence bases with no counterpoise correction, which overbinds their saddles and complexes (by up to 26 kJ/mol, or 39%, in a few tests in MP2).", "thermal_terms": "Ideal gases at 1 bar, of rigid rotors with unscaled harmonic vibrations, each in one conformer. The entropy of modes under about 100 cm⁻¹ is damped by Grimme's formula. All the methods share these terms.", "rates": "Transition-state theory from the free reactants over each saddle, with Eckart's tunnelling. That is in series with their meeting, as hard spheres 5 Å across, and with the products' parting, by detailed balance with such a meeting (or for a single product, with its falling apart at kT/h). They're forward rates, in the limit of high pressure, with any complex in a steady state. An error of 10 kJ/mol changes one eightfold at 300 °C. The shared entropies' error can be tenfold too, and isn't in the spread."}, "known_errors": ["Against measurements on small molecules, ωB97M-V missed three of our five marks. Its reaction enthalpies are off by 7 kJ/mol on average (8%) in 27 cases with no transition metal, which passed, and by 20 (24%) in 14 with one, which missed. Its 16 rates of abstraction are off threefold on average, which passed. Its 12 other rates are off twentyfold, and their changes between like cases by 106%, which missed. The worst are its only two of transition metals: Ti(NMe2)4 with NH3 is ten million times too slow, for no known reason, and Fe(CO)4 with H2, which changes spin, 20,000 times too fast. Its 20 activation energies are off by 7 kJ/mol (42%), which missed. In that order CCSD(T), which lacks that Ti case, is off by 6%, 16%, elevenfold, eightfold and 21%. Four more cases have no calculated rate. Nearly all the rates are of silanes and germanes, and none is of Mo, W, Ru, Rh or Ir, nor of an exchange between centres, a silylation, an addition to an oxo or a transfer of O.", "In 47 random cases with a rate, most of them small, a separate search from other random starts gave one over ten times higher in 1 (2%), by 300,000 times, and over ten times lower in 2.", "DFT refines only the potential's lowest saddle for a stage, unless that fails. "], "molecules": {"AlF3": {"spin": "singlet", "reacting_bonds": ["Al–F 1.64 Å, order 1.15"], "charges_e": ["Al +0.86"], "dipole_D": 0.0, "symmetry_number": 6}, "CH3OH": {"spin": "singlet", "reacting_bonds": ["H–O 0.96 Å, order 0.98"], "dipole_D": 1.78, "symmetry_number": 1}, "Al(CH3O)F2": {"spin": "singlet", "reacting_bonds": ["Al–O 1.67 Å, order 1.24"], "charges_e": ["Al +0.80"], "dipole_D": 2.13, "symmetry_number": 1}, "HF": {"spin": "singlet", "reacting_bonds": ["H–F 0.93 Å, order 0.97"], "dipole_D": 1.9, "symmetry_number": 1}}, "reaction_enthalpy_at_298_K_kJ_mol": {"ωB97M-V": 40.9, "PW6B95-D3(BJ)": 41.0, "PBE0-D3(BJ)": 40.1, "r²SCAN-D4": 42.7, "CCSD(T)": 42.6, "range": "2.6 kJ/mol, 6% of their mean size", "signs": "agree"}, "of_which_zero_point_kJ_mol": -5.8, "reaction_entropy_at_298_K_J_mol_K": -1.4, "ωB97M-V_reaction_free_energy_at_1_bar_kJ_mol": {"100 °C": 41.9, "200 °C": 42.5, "300 °C": 43.1, "400 °C": 43.7}, "paths": [{"whole_spin": "singlet", "tries": 64, "path": "The lowest found. A lower one may exist.", "stages": [{"no_barrier": "On the potential the free products can fall together into the reactants' complex with no barrier. ωB97X-D3(BJ) single points at 22 places on that approach, from +1 to -200 kJ/mol over those molecules in their lowest spins, show none over 4 kJ/mol, though one between two of them wouldn't show, and that functional and basis tend to bind more than ωB97M-V does."}], "lowest_complexes_found": [{"what": "the reactants' complex", "enthalpy_over_the_free_reactants_at_298_K_kJ_mol": {"ωB97M-V": -140.6, "PW6B95-D3(BJ)": -138.7, "PBE0-D3(BJ)": -137.8, "r²SCAN-D4": -143.6, "range": "5.8 kJ/mol, 4% of their mean size", "signs": "agree"}, "entropy_at_298_K_J_mol_K": -139.9, "parting": ["Al–F 1.66 Å, order 1.07", "H–O 0.97 Å, order 0.93"], "forming": ["Al–O 1.91 Å, order 0.55", "H–F 2.76 Å, order 0.00"], "charge_on_the_first_reactants_atoms_e": -0.36}]}], "rates": {"no_saddle": "The methods enter only by the reaction's free energy, so their agreement says nothing of the rate's error.", "°C": [100, 200, 300, 400], "log10_rate_constant_cm3_per_molecule_and_s": {"ωB97M-V": [-15.1, -13.9, -13.1, -12.5], "PW6B95-D3(BJ)": [-15.1, -13.9, -13.1, -12.5], "PBE0-D3(BJ)": [-15.0, -13.8, -13.0, -12.5], "r²SCAN-D4": [-15.4, -14.1, -13.3, -12.7], "CCSD(T)": [-15.4, -14.1, -13.3, -12.7], "range": [0.4, 0.3, 0.3, 0.2]}, "ωB97M-V_log10_chance_per_collision": [-5.8, -4.6, -3.9, -3.3], "ωB97M-V_limited_at_300_°C_by": "the products' parting, so this is only a ceiling, and the need to line up can make the real rate far lower"}, "doubts": ["Some of these results are doubtful; see the notes after them."], "notes_on_the_results": {"doubts": ["At 100 °C and 1 bar a complex's free energy in ωB97M-V is 88 kJ/mol under both the free reactants' and the products'. So once collisions have cooled it the pair can be held there, and the products may come far more slowly than this rate, which counts only free reactants."]}, "run_times": ["search over shapes, conformers and spins, with the learned potential OrbMol-v2, 4 runs (2 to 8 atoms): 12 to 19 s each on 4 vCPUs (AMD EPYC, Intel Xeon).", "ωB97X-D3(BJ) relaxations and vibrations, and single points in four functionals, in PySCF, 3 runs (2 to 6 atoms): 10 to 55 s each on 4 vCPUs (AMD EPYC).", "ωB97X-D3(BJ) relaxations and vibrations, and single points in four functionals, in PySCF (8 atoms): 138 s on 8 vCPUs (Intel Xeon).", "search for a reaction's path, with the learned potential OrbMol-v2 (10 atoms): 203 s on 16 vCPUs (AMD EPYC).", "ωB97X-D3(BJ) single points along a path, in PySCF (10 atoms): 120 s on 8 vCPUs (AMD EPYC).", "ωB97X-D3(BJ) relaxation of a complex, its vibrations, and single points in four functionals, in PySCF (10 atoms): 248 s on 8 vCPUs (AMD EPYC).", "CCSD(T) in a triple-zeta basis, and MP2 in that and a quadruple-zeta one, in PySCF, 3 runs (2 to 6 atoms): 4 to 43 s each on 4 vCPUs (AMD EPYC).", "CCSD(T) in a triple-zeta basis, and MP2 in that and a quadruple-zeta one, in PySCF (8 atoms): 183 s on 8 vCPUs (AMD EPYC)."]}